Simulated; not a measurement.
{"property": "segregation of a dopant, solute or vacancy to a planar fault", "host": "GaAs", "host_structure": "zinc-blende", "fault": "antiphase boundary on (1 1 0)", "guest": "Ge on a site of Ga, at a charge of +1", "series": ["Guests on sites of Ga at the antiphase boundary on (1 1 0) in zinc-blende GaAs"], "definition": "A segregation energy is that of the cell with the guest at a site, less that with it at the reference, 9.1 Å from the fault's middle. A negative one means that the fault binds the guest. The two elements change places across the boundary, so that as built like atoms bond, as many of each. As the clean fault relaxed, its two sides moved 0.3 Å sideways from the ideal structure's. The cell has a uniform background of opposite charge, and no free carriers. The record is for this charge alone, which needn't be the stable one.", "method": "r²SCAN in VASP 6.6.1, with plane waves and PAW, in a fixed periodic cell of 216 sites, in which the faults lie 18 Å apart and the guest 11.3 Å from its images. The learned potential PET-MAD, which knows no charge, relaxed 20 starts, with the guest or its neighbours pushed off each site. r²SCAN relaxed every atom, from each ideal site, shaken and without symmetry. It took the PAW files As, Ga and Ge_d, and our own optimiser moved the atoms. Any Bader charges are critic2's, on VASP's grid, and any moments are within the PAW spheres. The plane waves had a cutoff of 390 eV, with Gaussian smearing of 0.01 eV, and energies are taken to zero width. The k-mesh was 2×2×1, shifted off Γ. Each final structure was run with and without spin, unless it had closed shells and a gap of over 0.4 eV, and the lower state kept. HSE06 and PBEsol repeated the main sites as single points on r²SCAN's structures, at 390 and 390 eV. The structures were scaled by 1.002 for PBEsol, which brings the pure host to that functional's own volume. HSE06 began from r²SCAN's spin, at the one k-point (¼, ¼, ¼) and with a coarser grid for the orbitals, and its energies add r²SCAN's change from those to its own mesh and grid. There is no spin–orbit coupling, and no vibration or temperature. Neighbours are listed out to 3.00 Å, or to 1.22 times the nearest one's distance if that is more. The clean fault's and the perfect crystal's values are from smaller cells, with their own meshes and cutoffs. VASP's warning BRMIX is harmless where it comes from starting a charged cell with neutral atoms' densities.", "known_errors": "No segregation energy has been checked against a measurement. Wider or longer cells moved ten guests' energies by 0.003 eV (3%) on average, and at most by 0.019. A search with about three times the starts, and harder shakes, changed one of 32 cases drawn at random by over 0.01 eV: an interstitial H, by 0.08. None of those guests had a lone pair. Any checks and tests that are quoted were made in another program, our DFT code, on like cells. On 33 cases in semiconductors, the two programs' segregation energies differed on average by 0.005 eV (2%) in r²SCAN and 0.004 (2%) in HSE06, and at most by 0.04 of 1.5 eV.", "segregation_energy_on_the_site_nearest_the_fault's_middle_eV": {"r2SCAN": -0.381, "HSE06": -0.375, "PBEsol": -0.318}, "agreement": "The methods agree on the sign. They span 0.063, or 18% of their mean size.", "sites": [{"height_ang": -0.95, "segregation_energy_eV": {"r2SCAN": -0.381, "HSE06": -0.375, "PBEsol": -0.318}, "r2SCAN": {"without_the_guest": {"neighbours_ang": "1 Ga at 2.415, 1 As at 2.460, 2 As at 2.480"}, "neighbours_ang": "1 As at 2.456, 2 As at 2.486, 1 Ga at 2.488", "move_off_the_site_ang": 0.0, "bader_charge_e": 0.3, "gap_on_a_mesh_that_misses_the_band_edges_eV": 1.11}}, {"height_ang": -3.02, "segregation_energy_eV": {"r2SCAN": 0.032, "HSE06": 0.039, "PBEsol": 0.035}, "r2SCAN": {"without_the_guest": {"neighbours_ang": "2 As at 2.452, 1 As at 2.465, 1 As at 2.487"}, "neighbours_ang": "2 As at 2.462, 1 As at 2.467, 1 As at 2.496", "move_off_the_site_ang": 0.0, "bader_charge_e": 0.5, "gap_on_a_mesh_that_misses_the_band_edges_eV": 0.94}}, {"height_ang": -5.05, "segregation_energy_eV": {"r2SCAN": -0.021}, "r2SCAN": {"without_the_guest": {"neighbours_ang": "1 As at 2.446, 1 As at 2.451, 2 As at 2.456"}, "neighbours_ang": "1 As at 2.450, 1 As at 2.455, 2 As at 2.464", "move_off_the_site_ang": 0.0, "bader_charge_e": 0.5, "gap_on_a_mesh_that_misses_the_band_edges_eV": 1.12}}, {"height_ang": -7.03, "segregation_energy_eV": {"r2SCAN": 0.022}, "r2SCAN": {"without_the_guest": {"neighbours_ang": "2 As at 2.455, 2 As at 2.462"}, "neighbours_ang": "3 As at 2.463, 1 As at 2.467", "move_off_the_site_ang": 0.01, "bader_charge_e": 0.5, "gap_on_a_mesh_that_misses_the_band_edges_eV": 1.06}}, {"height_ang": 9.05, "role": "the reference", "stands_at_eV": 0.0, "r2SCAN": {"without_the_guest": {"neighbours_ang": "4 As at 2.454"}, "neighbours_ang": "2 As at 2.455, 2 As at 2.465", "move_off_the_site_ang": 0.0, "bader_charge_e": 0.5, "gap_on_a_mesh_that_misses_the_band_edges_eV": 1.18}}], "clean_fault_r2SCAN": {"energy_mJ_per_m2": 497, "expansion_along_the_normal_ang": 0.044, "volume_for_each_site_ang3": 22.86}, "perfect_crystal_r2SCAN": {"space_group": "F-43m (216)", "unstrained_cell_to_which_the_indices_refer": {"a_ang": 5.672, "b_ang": 5.672, "c_ang": 5.672, "alpha": 90.0, "beta": 90.0, "gamma": 90.0}, "bulk_modulus_at_fixed_shape_and_sites_GPa": 74, "unstrained_gap_on_its_own_denser_mesh_eV": 0.98}, "structures_r2SCAN": {"about": "The atoms are those nearest the guest, in Å from it, with z along the fault's normal.", "cell_ang": [[0.0, 11.344, 0.0], [-12.032, 0.0, 0.0], [0.0, 0.0, 36.183]], "at_a_height_of_-0.95_ang": ["Ge 0.000 0.000 0.000", "As -0.001 -1.284 -2.094", "As 2.013 1.453 -0.109", "As -2.013 1.453 -0.109", "Ga -0.001 -1.539 1.954", "As 1.997 2.707 2.005", "As -1.996 2.707 2.005", "Ga 2.033 -2.704 -2.066", "Ga -2.033 -2.704 -2.067", "As 0.000 -0.199 3.994", "Ga 4.034 -0.034 -0.001", "Ga -4.034 -0.034 -0.001", "As 2.018 -2.956 1.984", "As -2.019 -2.956 1.984", "Ga 0.000 0.147 -4.116", "Ga 1.991 2.983 -2.110", "Ga -1.991 2.984 -2.110"], "at_the_reference": ["Ge 0.000 0.000 0.000", "As 0.001 1.412 -2.008", "As 0.002 1.411 2.009", "As -2.010 -1.425 0.001", "As 2.011 -1.425 0.000", "Ga 0.001 -0.035 -4.023", "Ga 0.002 -0.037 4.024", "Ga -2.030 2.840 2.004", "Ga -2.031 2.842 -2.002", "Ga 2.033 2.841 -2.002", "Ga 2.033 2.840 2.004", "Ga -4.029 0.031 0.001", "Ga 4.030 0.031 0.000", "Ga -1.992 -2.845 -2.045", "Ga 1.994 -2.845 -2.046", "Ga -1.991 -2.847 2.046", "Ga 1.994 -2.846 2.046"]}, "run_times": ["r²SCAN relaxation of the perfect crystal, in VASP (2 atoms): 119 s on 16 vCPUs (AMD EPYC).", "a search of a boundary's structures on the learned potential PET-MAD (36 atoms): 44 s on 16 vCPUs (AMD EPYC).", "r²SCAN relaxation of a fault, with single points of it and of the perfect crystal, in VASP (36 atoms): 2,932 s on 32 vCPUs (AMD EPYC).", "a search of a guest's sites and forms on the learned potential PET-MAD (216 atoms): 116 s on 16 vCPUs (AMD EPYC).", "r²SCAN runs of the wide cell without a guest, in VASP, 2 runs (216 atoms): 605 to 3,442 s each on 32 vCPUs (AMD EPYC, Intel Xeon).", "r²SCAN relaxation and single point of a guest at one site, in VASP, 5 runs (216 atoms): 1,637 to 2,451 s each on 32 vCPUs (AMD EPYC, Intel Xeon).", "HSE06 single points on r²SCAN's structures, in VASP, 3 runs (216 atoms): 3,413 to 3,905 s each on 32 vCPUs (AMD EPYC, Intel Xeon).", "PBEsol search for the perfect crystal's volume, in VASP (2 atoms): 22 s on 16 vCPUs (Intel Xeon).", "PBEsol single points on r²SCAN's structures, in VASP, 3 runs (216 atoms): 266 to 332 s each on 32 vCPUs (AMD EPYC)."]}